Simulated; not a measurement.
{"subject": "Segregation of Cl to the Σ7 (321)[-111] symmetric tilt boundary of Mo (bcc)", "series": ["Guests at the Σ7 (321)[-111] symmetric tilt boundary of Mo (bcc), in which the guest changes", "Cl at the grain boundaries of Mo (bcc), in which the boundary changes", "Cl at the Σ7 (321)[-111] symmetric tilt boundary of bcc metals, in which the host changes"], "method": "Plane-wave PAW r²SCAN, at a cutoff of 450 eV, with no spin–orbit coupling, zero-point energy or entropy. The periodic cell has 150 sites and one guest for every 0.93 nm² of the boundary, 9.3 Å from its images. Its size is fixed, and its second boundary, whose atoms are held, is 12.9 Å away. The learned potential PET-MAD proposed forms at the boundary from 66 starts. r²SCAN relaxed 6 of those forms, mostly the likeliest to be lowest. The perfect crystal, in a cell of 128 sites, was searched likewise. The starts had the guest both on sites and in holes, and an atom that it replaces goes to the perfect crystal. A guest beside a vacancy wasn't tried, and a large one may lie lower there. Relaxations ran to 0.015 eV/Å, looser than the program's default, on 4 k-points with a Gaussian smearing of 0.25 eV. Each energy is a single point on 26 k-points, at a smearing of 0.15 eV, with a search for lower electronic states, extrapolated to no smearing. In those the program solves a few k-points and interpolates to the rest, which isn't its default, and the search's trials take a coarser mesh. The other cells' meshes are about as dense. The other methods are such single points on r²SCAN's lowest structures, scaled to their own volume of Mo: PBEsol (390 eV, lengths × 0.9932) and RPBE (390 eV, lengths × 1.008). Neighbours are an element's atoms up to 1.25 times as far as its nearest. A segregation energy is a form's energy less that of the guest's lowest form in the perfect crystal, so a negative one means that the boundary binds it. Whether the guest would dissolve or precipitate isn't tested.", "known_errors": "In our tests on 14 cases in metals, twice the area moved the lowest segregation energy by 0.04 eV on average (6% of the mean size, and at most 0.20 eV), and the change in the work of separation by 0.05 eV on average (5% of the mean size, and at most 0.39 eV). Harder searches on other potentials found a form over 0.05 eV lower, in the bulk or at the boundary, in none of 40 random cases, and on the faces in 1 of 40.", "lab_check": "This sort missed its lab check, of segregation energies in metals. Differences between guests' enthalpies in one metal were off by 0.43 eV, or 139% of their measured size. The median of three of our higher-energy boundaries stood for a polycrystal. Ours is the lowest site's energy at 0 K, while a measurement is made hot, and averages over many sites.", "clean_boundary": {"method": "r²SCAN", "crystal": "bcc", "sigma": 7, "disorientation_deg": 38.21, "energy_J_m2": 1.988, "excess_volume_A": 0.24, "work_of_separation_J_m2": 4.53, "roomiest_hole_radius_A": 2.08, "roomiest_hole_radius_in_the_bulk_A": 1.76, "repeat_in_coincidence_cells": 1, "found_by": "A search of 2,444 trials on interatomic potentials, ranked by the learned PET-MAD, varied the grains' slide, the boundary's number of atoms and its repeat, at the crystal's composition. r²SCAN relaxed the lowest candidates, and this is the lowest of those that ended soundly, or the simplest that ties with it."}, "in_the_perfect_crystal": [{"form": "in place of Mo", "r²SCAN": {"site_without_the_guest": {"neighbours": "14 Mo at a mean 2.91 Å", "Voronoi_volume_A3": 15.6}, "guest_off_that_site_A": 0.47, "guest_to_neighbours_A": {"Mo": [2.49, 2.49, 2.49, 2.49, 2.77, 3.04, 3.05, 3.05, 3.05]}, "guest_Voronoi_volume_A3": 15.7, "largest_move_of_the_host_A": 0.09, "guest_Bader_charge_e": -0.8}}], "at_the_boundary": [{"form": "interstitial, 0.5 Å from the plane", "such_places_per_nm2": 5.38, "r²SCAN": {"nearest_site_of_the_clean_cell_A": 1.94, "guest_to_neighbours_A": {"Mo": [2.29, 2.32, 2.34, 2.49, 2.49, 2.51]}, "guest_Voronoi_volume_A3": 14.2, "largest_move_of_the_host_A": 0.36, "guest_Bader_charge_e": -0.95, "segregation_energy_eV": -2.21}}, {"form": "in place of Mo, 0.5 Å from the plane (the tightest site)", "such_places_per_nm2": 5.38, "r²SCAN": {"site_without_the_guest": {"neighbours": "11 Mo at a mean 2.80 Å", "Voronoi_volume_A3": 15.5}, "guest_off_that_site_A": 0.96, "guest_to_neighbours_A": {"Mo": [2.38, 2.4, 2.42, 2.43, 2.46]}, "guest_Voronoi_volume_A3": 16.2, "largest_move_of_the_host_A": 0.23, "guest_Bader_charge_e": -0.85, "segregation_energy_eV": -1.95}}, {"form": "interstitial, 1.7 Å from the plane", "such_places_per_nm2": 5.38, "r²SCAN": {"nearest_site_of_the_clean_cell_A": 1.53, "guest_to_neighbours_A": {"Mo": [2.3, 2.32, 2.33, 2.44, 2.49, 2.76]}, "guest_Voronoi_volume_A3": 14.4, "largest_move_of_the_host_A": 1.1, "guest_Bader_charge_e": -0.94, "segregation_energy_eV": -1.76}}, {"form": "in place of Mo, 1.6 Å from the plane", "such_places_per_nm2": 5.38, "r²SCAN": {"site_without_the_guest": {"neighbours": "11 Mo at a mean 2.80 Å", "Voronoi_volume_A3": 15.7}, "guest_off_that_site_A": 0.69, "guest_to_neighbours_A": {"Mo": [2.45, 2.45, 2.46, 2.5, 2.54, 2.68]}, "guest_Voronoi_volume_A3": 15.7, "largest_move_of_the_host_A": 0.19, "guest_Bader_charge_e": -0.86, "segregation_energy_eV": -1.7}}, {"form": "in place of Mo, 0.7 Å from the plane", "such_places_per_nm2": 5.38, "r²SCAN": {"site_without_the_guest": {"neighbours": "13 Mo at a mean 2.92 Å", "Voronoi_volume_A3": 16.4}, "guest_off_that_site_A": 0.87, "guest_to_neighbours_A": {"Mo": [2.41, 2.44, 2.58, 2.61, 2.98, 2.99]}, "guest_Voronoi_volume_A3": 17.9, "largest_move_of_the_host_A": 0.27, "guest_Bader_charge_e": -0.8, "segregation_energy_eV": -1.55}}], "lowest_form": {"segregation_energy_eV": {"r²SCAN": -2.21, "PBEsol": -1.96, "RPBE": -1.86}, "agreement": "The methods agree on the sign. In r²SCAN, PBEsol and RPBE the boundary binds the guest. They span 0.35 eV, or 16% of the largest."}, "cohesion": {"method": "The cell is parted at the weakest cut that was found for the clean boundary (others may be as weak) by 13 Å of vacuum, with a dipole correction, and relaxed. The change in the work of separation is the guest's energy on the faces less that in its lowest form at the boundary (Rice and Wang's measure), so a positive one strengthens it and a negative one embrittles it. This is ideal brittle parting, with no plasticity, and it matters only as far as the guest gathers there. r²SCAN relaxed 4 of the potential's forms on the faces.", "lab_check": "This sort passed its lab check, of the sign of a guest's effect on cohesion in metals. Most of those measurements are loose, and the size of the change is unchecked.", "with_the_guest_in_its_lowest_form_on_or_just_under_either_face": {"form": "added, 2.1 Å beyond the outermost plane of a face", "r²SCAN": {"guest_to_neighbours_A": {"Mo": [2.45, 2.47]}, "largest_move_of_the_host_A": 0.11, "guest_Bader_charge_e": -0.63, "change_in_work_function_eV": 0.23, "segregation_energy_eV": -6.67}, "change_in_work_of_separation_eV_per_guest": {"r²SCAN": -4.46, "PBEsol": -4.02, "RPBE": -4.49}, "at_this_coverage": {"r²SCAN": {"J_m2": -0.77, "percent_of_the_clean_work": -17.0}}, "agreement": "The methods agree on the sign. In r²SCAN, PBEsol and RPBE it lowers the work of separation of the boundary. They span 0.47 eV, or 10% of the largest."}, "with_the_guest_left_where_that_cut_finds_it": {"form": "added, 1.4 Å beyond the outermost plane of a face", "r²SCAN": {"guest_to_neighbours_A": {"Mo": [2.55, 2.6, 2.63]}, "largest_move_of_the_host_A": 0.09, "guest_Bader_charge_e": -0.66, "change_in_work_function_eV": 0.03, "segregation_energy_eV": -6.14}, "change_in_work_of_separation_eV_per_guest": {"r²SCAN": -3.94, "PBEsol": -3.59, "RPBE": -3.93}, "at_this_coverage": {"r²SCAN": {"J_m2": -0.68, "percent_of_the_clean_work": -15.0}}, "agreement": "The methods agree on the sign. In r²SCAN, PBEsol and RPBE it lowers the work of this parting, which isn't the easiest. They span 0.35 eV, or 9% of the largest."}}, "structure": {"about": "The lowest form at the boundary, relaxed in r²SCAN, in Å, from the guest outwards. The boundary is normal to z.", "cell": [[7.276, 6.806, 0.0], [-6.367, 6.806, 0.0], [0.0, 0.0, 25.746]], "atoms": "Cl 0.00 0.00 0.00; Mo 0.50 -0.47 -2.19; Mo 1.44 -0.39 1.78; Mo -1.55 -0.41 1.71; Mo -0.51 2.04 -1.34; Mo 0.39 2.20 1.11; Mo -0.46 -2.46 -0.25; Mo -2.33 -0.46 -1.95; Mo 2.23 1.99 -1.32; Mo 2.30 -2.41 -0.28; Mo -2.37 2.16 1.07; Mo 3.21 -0.45 -1.91; Mo -0.52 -2.75 2.60; Mo -0.51 1.59 3.48; Mo 3.12 2.12 1.04; Mo -3.17 -2.40 -0.23; Mo -3.24 1.97 -1.28; Mo -1.39 -2.84 -2.83; Mo 1.35 1.53 -3.74; Mo 1.35 -2.86 -2.84; Mo -1.40 1.52 -3.73; Mo 0.40 -0.82 4.22; Mo 4.08 -0.40 1.49; Mo 2.24 -2.75 2.60; Mo 2.24 1.58 3.45; Mo -4.16 -0.39 1.50; Mo 1.38 4.39 -0.24; Mo -1.36 4.40 -0.23; Mo -0.49 -0.92 -4.54; Mo 0.42 3.98 -2.82; Mo -2.35 -0.82 4.22; Mo 1.30 -4.67 1.05; Mo -3.26 -2.76 2.59; Mo -3.24 1.59 3.45; Mo 1.31 4.09 2.58; Mo -1.43 -4.69 1.05; Mo -1.41 4.08 2.59; Mo 0.39 -4.85 -1.28; Mo 2.27 -0.92 -4.54; Mo 3.16 -0.82 4.24; Mo -5.02 -0.46 -1.85; Mo -2.29 3.98 -2.84; Mo 4.94 1.97 -1.28; Mo -3.22 -0.90 -4.47; Mo 4.08 1.50 -3.70; Mo -4.12 1.51 -3.69; Mo -4.13 -2.84 -2.81; Mo 1.33 1.11 5.93; Mo 1.33 -3.25 5.09; Mo -1.40 1.11 5.93; Mo 5.90 -0.45 -1.84; Mo -1.40 -3.26 5.08; Mo 0.42 3.56 5.09; Mo 4.96 1.57 3.43; Mo 0.41 -5.22 3.43; Mo 0.42 1.03 -6.21; Mo 0.42 -3.34 -5.35; Mo -0.49 3.48 -5.35; Mo -0.48 -5.30 -3.68; Mo 0.42 6.42 1.49; Mo -5.06 -0.81 4.18; Mo -2.31 3.56 5.09; Mo -2.31 1.03 -6.20; Mo -2.32 -3.34 -5.34; Mo 2.24 3.48 -5.34; Mo 4.97 -0.91 -4.48; Mo -0.50 -1.31 6.74; Mo 3.14 3.55 5.08; Mo 3.16 1.03 -6.21; Mo 3.15 -3.34 -5.35; Mo 2.24 -1.30 6.74; Mo 5.86 -0.81 4.18; Mo 4.06 1.12 5.92; Mo 1.32 -1.39 -7.03; Mo -1.42 -1.39 -7.02; Mo -4.14 1.11 5.92; Mo -5.95 -0.90 -4.46; Mo -3.23 -1.31 6.73; Mo -5.04 1.02 -6.19; Mo -0.49 3.06 7.59; Mo -0.49 -5.69 5.91; Mo 4.06 -1.39 -7.03; Mo -4.14 -1.39 -7.01; Mo 0.42 -3.75 7.59; Mo 4.97 -1.30 6.74; Mo 2.24 3.06 7.59; Mo 0.42 0.63 8.46; Mo 1.32 2.97 -7.85; Mo -1.41 2.97 -7.85; Mo -1.40 -5.78 -6.20; Mo -0.51 -3.84 -7.85; Mo -2.31 -3.75 7.59; Mo -0.49 0.53 -8.75; Mo -2.31 0.63 8.46; Mo -3.22 3.06 7.59; Mo 1.32 5.50 6.73; Mo 0.41 5.42 -7.01; Mo 2.22 -3.84 -7.85; Mo 2.24 0.54 -8.75; Mo 3.15 0.63 8.46; Mo -3.23 -3.84 -7.85; Mo -3.22 0.54 -8.75; Mo 1.33 -1.78 9.23; Mo -1.40 -1.78 9.23; Mo 0.41 -1.85 -9.48; Mo -5.04 0.63 8.45; Mo -2.32 -1.85 -9.48; Mo 4.97 0.54 -8.75; Mo 3.14 -1.85 -9.48; Mo 4.06 -1.78 9.23; Mo -4.13 -1.78 9.22; Mo 5.88 0.63 8.45; Mo 1.33 2.56 10.09; Mo -1.40 2.56 10.09; Mo 0.42 5.03 9.23; Mo -5.95 0.54 -8.74; Mo 0.42 2.46 -10.33; Mo -0.50 4.96 -9.48; Mo -2.31 2.46 -10.33; Mo -5.05 -1.85 -9.48; Mo -0.49 -4.25 10.09; Mo -0.50 0.18 11.06; Mo 3.15 2.46 -10.33; Mo 4.06 2.56 10.09; Mo 2.23 -4.25 10.09; Mo 1.32 -4.35 -10.33; Mo 2.23 0.18 11.06; Mo -1.40 -4.35 -10.33; Mo 1.28 0.13 -11.42; Mo -1.45 0.13 -11.42; Mo -3.23 0.18 11.06; Mo 0.46 -2.23 11.60; Mo -2.27 -2.23 11.60; Mo -0.47 -2.39 -11.83; Mo 4.01 0.13 -11.42; Mo 4.96 0.18 11.06; Mo -4.17 0.13 -11.42; Mo 3.19 -2.23 11.60; Mo 2.26 -2.39 -11.83; Mo -0.45 4.58 11.60; Mo -3.20 -2.39 -11.83; Mo -5.95 0.18 11.06; Mo 2.28 4.58 11.60; Mo 1.35 4.42 -11.83; Mo -1.38 4.42 -11.83; Mo 0.38 2.15 12.64; Mo -2.34 2.15 12.64; Mo 3.11 2.15 12.64; Mo -0.54 -6.68 -11.42; Mo 1.29 -4.65 12.64; Mo -1.43 -4.65 12.64"}, "run_times": ["relaxations with the learned potential PET-MAD, which propose the guest's sites, 3 runs (128 to 150 atoms): 167 to 301 s each on 16 vCPUs (AMD EPYC).", "r²SCAN relaxation, 13 runs (128 to 151 atoms): 177 to 1,103 s each on 8 vCPUs (AMD EPYC, Intel Xeon).", "r²SCAN single point, with a search for lower electronic states, in the DFT code (128 atoms): 340 s on 16 vCPUs (AMD EPYC).", "r²SCAN single point, with a search for lower electronic states, in the DFT code (128 atoms): 35 s on one H100.", "PBEsol stresses of the perfect crystal, for its lattice, in the DFT code (1 atoms): 5 s on 16 vCPUs (AMD EPYC).", "PBEsol single point, with a search for lower electronic states, in the DFT code, 7 runs (128 to 151 atoms): 23 to 33 s each on one H200.", "RPBE stresses of the perfect crystal, for its lattice, in the DFT code (1 atoms): 4 s on 16 vCPUs (AMD EPYC).", "RPBE single point, with a search for lower electronic states, in the DFT code (128 atoms): 24 s on one H100.", "RPBE single point, with a search for lower electronic states, in the DFT code, 6 runs (128 to 151 atoms): 22 to 36 s each on one H200.", "r²SCAN single point, with a search for lower electronic states, in the DFT code, 9 runs (150 to 151 atoms): 36 to 67 s each on one H200.", "r²SCAN relaxation, 6 runs (150 to 151 atoms): 15 to 24 s each on one H200."]}